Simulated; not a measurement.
{"material": "Pm-3m MgAu(111) on P-62m CaAgP(10-10)", "family": "metals on semiconductors and insulators", "design": {"substrate": "CaAgP", "film": "MgAu", "fit": 1}, "method": "One abrupt interface between two stoichiometric slabs in vacuum, at 0 K, with the film strained to the substrate. Indices are on the axes of each space group's standard setting. Each crystal was relaxed beforehand in r²SCAN+rVV10 in VASP. The learned potential PET-MAD ranked its faces and endings, and with D3 chose the arrangement, and but for magnetic metals and some other magnets set the film's thinning and inner displacements and each slab's far face, which DFT holds as they are. r²SCAN+rVV10 in our DFT code (PAW, 480 eV, dipole correction) relaxed up to 6 Å on each side of the interface, and the same atoms of each slab alone, for up to three pairs of endings. The values are those of the pair with the highest work of separation less the cost of its two cuts, which is the potential's less what the bare slabs gain in DFT. Band edges are those of the unstrained bulk crystals in HSE06, plus any spin–orbit shift from r²SCAN in VASP, lined up by the atoms' potentials in each slab's middle, and followed to the interface along any field there.", "check_against_measurements": {"summary": "The barriers were compared with published measurements on 249 pairs, whatever face was measured and with a pair's two barriers related by its measured gap, and were 0.45 eV off for electrons and 0.53 for holes (root mean square), with the largest misses on wide gaps. Their differences between two substrates under one metal beat predicting none, though for electrons only narrowly without the gaps of over 5 eV, but those between two metals on one substrate didn't: they were 0.44 eV off against 0.38, though 70% of those measured at 0.2 eV or more had the right sign. The works were compared with those of 62 pairs, mostly from liquid drops on ceramics or glass and then raised by 28% (the median by which the solid metals' calculated surface energies exceed their liquids' measured surface tensions), and were 0.76 J/m² too high on average, most of all on nitrides, SiC and diamond, and their differences were worse than predicting none (1.04 against 0.54 J/m²). The dipole is unchecked. Where two metals' barriers were calculated to differ by 0.65 eV or more, the measured difference was typically a third of that, so a ranking of metals is the calculation's, and may not hold in real contacts. The 25 electron barriers that were calculated at 0.6 eV or less, with 1.5 eV or more for holes, were 0.5 eV too low on average. About a fifth of the library was added after this comparison: most of its magnets, ordered alloys and semimetals, every crystal of over 24 atoms, and those with Pr, Nd or a noble gas. Eleven electron barriers with those metals, seven of them Cr's, were then 0.77 eV off, or 0.43 without Cr on BN, which was 2.2 eV too low. Three more were stopped unfinished.", "properties": {"electron barrier": {"bar": "missed, with an error in a change of substrate of 0.63 eV, against a bar of 0.40 and 1.31 for predicting no change", "least_change_taken_as_resolved": "0.65 eV"}, "hole barrier": {"bar": "missed, with an error in a change of substrate of 0.80 eV, against a bar of 0.40 and 1.71 for predicting no change", "least_change_taken_as_resolved": "0.8 eV"}}, "failed": {"a barrier's change between two metals on one substrate": "an error of 0.44 eV, against a bar of 0.40 and 0.38 for predicting no change", "work of separation": "an error in a change of 1.04 J/m², against a bar of 0.45 and 0.54 for predicting no change"}}, "known_limit": "Against measurements of liquid metals on crystals with a gap, this method's works of separation did worse than predicting no change. They are those of ideal, clean faces, and can be many times the measured ones, above all on diamond, SiC and nitrides.", "warnings": ["Nothing tests how far the two crystals would react in time, or whether this interface could be grown. Other faces, endings or oxygen contents can give very different values."], "caution": "Some of these results are doubtful; see the notes after them.", "substrate": {"formula": "CaAgP", "space_group": "P-62m", "lattice_lengths_A": [7.004, 7.004, 4.173], "face": "(10-10)", "cells_in_the_ending": 1, "outer_planes_before_relaxing": "Ag, P at 0.5 Å, Ca at 1.0 Å, Ca at 2.0 Å", "on_the_relaxed_bare_face": "each element's outermost atom lies at a depth of 0.0 Å for Ag, 0.3 Å for P and 0.5 Å for Ca", "hse06_gap_eV": 0.14, "r2scan_rvv10_gap_without_spin_orbit_coupling_eV": 0.08, "spin_orbit_coupling_included": true, "bare_ionisation_energy_eV": 3.72, "bare_electron_affinity_eV": 3.58}, "film": {"formula": "MgAu", "space_group": "Pm-3m", "lattice_lengths_A": [3.253, 3.253, 3.253], "face": "(111)", "cells_in_the_ending": 1, "outer_planes_before_relaxing": "Au, Mg at 0.9 Å, Au at 1.9 Å, Mg at 2.8 Å", "on_the_relaxed_bare_face": "each element's outermost atom lies at a depth of 0.0 Å for Au and 0.5 Å for Mg", "note": "The lattice lengths are the unstrained crystal's, and the bare levels the strained film's.", "bare_work_function_eV": 4.29}, "fit": "3 cells of MgAu(111) on 2 of CaAgP(10-10), with [11-2] along [1-213], in 58.5 Å² and 114 atoms; the film is strained by +4.7% and +1.5% in the plane and −1.4% along its normal", "values": {"electron_barrier_eV": 0.17, "hole_barrier_eV": -0.03, "work_of_separation_J_per_m2": 1.83, "shortest_distance_across_A": 2.51, "interface_dipole_eV": 0.54}, "standard_errors": {"electron_barrier_eV": 0.2, "hole_barrier_eV": 0.2, "interface_dipole_eV": 0.2}, "definitions": {"electron_barrier_eV": "The substrate's conduction edge less the Fermi level.", "hole_barrier_eV": "The Fermi level less the substrate's valence edge.", "work_of_separation_J_per_m2": "The energy to part the interface into two relaxed slabs, with the film still strained.", "shortest_distance_across_A": "The shortest distance between an atom of the substrate and one of the film.", "interface_dipole_eV": "How far joining raises the film's levels against the substrate's, from where a common vacuum level puts them.", "standard_errors": "Rough allowances for tied endings, a field in a slab, charge in r²SCAN's bands or a semimetal's gap on the k-mesh. They aren't statistical, and leave out the method's own error."}, "search": ["the learned potential PET-MAD, with D3's dispersion, relaxed 48 placings of 6 pairs of endings, and has a work of separation of 1.98 J/m² for this one", "CaAgP ends, before relaxing and in one cell of its face, in Ag, P at 0.5 Å, Ca at 1.0 Å, Ca at 2.0 Å", "MgAu ends, before relaxing and in one cell of its face, in Au, Mg at 0.9 Å, Au at 1.9 Å, Mg at 2.8 Å"], "other_endings": ["in the same DFT with MgAu ending in Mg, Au at 0.9 Å, Mg at 1.9 Å, Au at 2.8 Å, which ranks 0.15 J/m² behind: electron barrier 0.13 eV, hole barrier 0.01 eV, dipole −0.18 eV and work of separation 1.67 J/m², with a bare work function of 3.53 eV for MgAu and Mg–P nearest across (its joined cell's furthest atom, of Mg, moved 1.24 Å; less sure, for charge in r²SCAN's own bands and a rearranged joined cell)", "in the same DFT with CaAgP ending in Ca, P at 0.5 Å, Ag at 1.0 Å, CaAgP at 2.5 Å, which ranks 0.24 J/m² behind: electron barrier 0.29 eV, hole barrier −0.15 eV, dipole +1.58 eV and work of separation 1.57 J/m², with a bare ionisation energy of 2.56 eV for CaAgP and Au–P nearest across (its joined cell's furthest atom, of Ag, moved 0.71 Å; less sure, for charge in r²SCAN's own bands and a negative barrier)"], "bonding": "shortest distance across 2.51 Å (Au–P, the film's atom first); contacts within 1.17 times their covalent radii and 0.7 Å of both atoms' shortest: Au–P 3.4 per nm² at 2.51–2.65 Å, Mg–Ag 3.4 per nm² at 2.65–2.82 Å, Mg–P 3.4 per nm² at 2.70–2.81 Å, Au–Ag 10.3 per nm² at 2.74–3.04 Å, Au–Ca 5.1 per nm² at 2.92–3.10 Å", "structure": {"cell_A": [[4.173, 7.004, 0.0], [-4.173, 7.004, 0.0], [0.0, 0.0, 50.4]], "symbols": "Ca Ag P Ag P Ca Ca P Ag Ca Ag P Ag P Ca Ca P Ag Ca Ag P Ag P Ca Ca P Ag Ca Ag P Ag P Ca Ca P Ag Ca Ag P Ag P Ca Ca P Ag Ca Ag P Ag P Ca Ca P Ag Ca Ag P Ag P Ca Ca P Ag Ca Ag P Ag P Ca Ca P Ag Mg Au Mg Au Mg Au Mg Au Mg Au Mg Au Mg Au Mg Au Mg Au Mg Au Mg Au Mg Au Mg Au Mg Au Mg Au Mg Au Mg Au Mg Au Mg Au Mg Au Mg Au", "substrate_atoms": 72, "positions_from_the_learned_potential_A": [[-0.0, 2.83, 7.31], [2.09, 5.46, 7.45], [0.0, 7.02, 7.3], [-2.09, 7.92, 8.78], [-2.09, 10.5, 9.18], [-0.0, 5.59, 9.79], [-0.0, 2.03, 10.81], [2.09, 7.0, 11.32], [2.09, 4.38, 11.79], [-0.0, 6.39, 13.32], [-2.09, 8.75, 13.32], [0.0, 3.5, 13.32], [2.09, 4.38, 14.84], [-2.09, 7.0, 15.34], [0.0, 2.06, 15.82], [-0.0, 5.56, 16.88], [-2.09, 10.51, 17.36], [-2.09, 7.88, 17.86], [-0.0, 2.89, 19.38], [2.09, 5.25, 19.38], [0.0, 7.0, 19.38], [-2.09, 7.88, 20.9], [2.09, 3.5, 21.4], [-0.0, 5.56, 21.88], [0.0, 2.06, 22.94], [2.09, 7.0, 23.42], [2.09, 4.38, 23.92], [-0.0, 6.4, 25.45], [-2.08, 8.76, 25.44], [0.0, 3.51, 25.4], [2.08, 4.39, 26.94], [-2.09, 7.0, 27.43], [-0.05, 2.11, 27.9], [0.01, 5.46, 29.13], [-2.07, 10.51, 29.42], [-2.35, 7.92, 29.82], [-0.0, 9.83, 7.31], [-2.08, 5.46, 7.45], [0.0, 0.02, 7.3], [2.08, 7.92, 8.78], [2.09, 10.5, 9.18], [-0.0, 12.6, 9.79], [-0.0, 9.03, 10.81], [-2.09, 7.0, 11.32], [-2.09, 4.38, 11.79], [-0.0, 13.4, 13.32], [2.09, 8.75, 13.32], [0.0, 10.51, 13.32], [-2.09, 4.38, 14.84], [2.09, 7.0, 15.34], [-0.0, 9.06, 15.82], [-0.0, 12.56, 16.88], [2.09, 10.51, 17.36], [2.09, 7.88, 17.86], [-0.0, 9.89, 19.38], [-2.09, 5.25, 19.38], [0.0, 14.01, 19.38], [2.09, 7.88, 20.9], [-2.09, 3.5, 21.4], [-0.0, 12.56, 21.88], [0.0, 9.06, 22.94], [-2.09, 7.0, 23.42], [-2.09, 4.38, 23.92], [0.0, 13.4, 25.42], [2.07, 8.75, 25.44], [0.01, 10.5, 25.46], [-2.05, 4.4, 26.93], [2.09, 6.97, 27.41], [-0.02, 9.04, 28.02], [0.08, 12.51, 28.93], [2.07, 10.5, 29.48], [2.04, 7.76, 29.81], [1.87, 7.3, 43.1], [-0.89, 7.3, 42.32], [0.5, 9.63, 41.45], [1.9, 7.3, 40.38], [-0.85, 7.3, 39.55], [0.56, 9.63, 38.63], [1.98, 7.3, 37.67], [-0.8, 7.3, 36.74], [0.62, 9.65, 35.9], [2.1, 7.32, 35.05], [-0.88, 7.25, 34.04], [0.57, 9.62, 33.23], [2.15, 7.47, 32.44], [-0.32, 7.28, 31.48], [-2.3, 9.64, 43.1], [-0.89, 2.63, 42.32], [0.5, 4.97, 41.45], [-2.27, 9.63, 40.38], [-0.85, 2.63, 39.55], [0.56, 4.96, 38.63], [-2.19, 9.63, 37.67], [-0.8, 2.63, 36.74], [0.6, 4.97, 35.82], [-2.11, 9.68, 34.91], [-0.65, 2.59, 33.99], [0.46, 4.9, 33.06], [-2.0, 9.57, 32.08], [-0.47, 2.52, 31.26], [-2.3, 4.97, 43.1], [-0.89, 11.97, 42.32], [-3.67, 7.3, 41.45], [-2.27, 4.96, 40.38], [-0.85, 11.97, 39.55], [-3.61, 7.3, 38.63], [-2.19, 4.97, 37.67], [-0.8, 11.97, 36.74], [-3.52, 7.28, 35.77], [-2.18, 4.89, 34.76], [-0.72, 12.04, 33.92], [-3.45, 7.07, 32.31], [-2.17, 4.73, 31.86], [2.7, 5.14, 31.3]], "relaxed_positions_A": [[-0.0, 2.83, 7.31], [2.09, 5.46, 7.45], [0.0, 7.02, 7.3], [-2.09, 7.92, 8.78], [-2.09, 10.5, 9.18], [-0.0, 5.59, 9.79], [-0.0, 2.03, 10.81], [2.09, 7.0, 11.32], [2.09, 4.38, 11.79], [0.0, 6.39, 13.32], [-2.09, 8.75, 13.32], [0.0, 3.5, 13.32], [2.09, 4.38, 14.84], [-2.09, 7.0, 15.34], [0.0, 2.06, 15.82], [0.0, 5.56, 16.88], [-2.09, 10.51, 17.36], [-2.09, 7.88, 17.86], [0.0, 2.89, 19.38], [2.09, 5.25, 19.38], [0.0, 7.0, 19.38], [-2.09, 7.88, 20.9], [2.09, 3.5, 21.4], [0.0, 5.56, 21.88], [0.0, 2.06, 22.94], [2.09, 7.0, 23.42], [2.09, 4.38, 23.92], [-0.02, 6.4, 25.45], [-2.09, 8.74, 25.45], [-0.01, 3.51, 25.41], [2.08, 4.39, 26.93], [-2.12, 6.99, 27.47], [-0.06, 2.08, 27.9], [-0.04, 5.48, 29.07], [-2.1, 10.46, 29.38], [-2.33, 7.85, 29.9], [-0.0, 9.83, 7.31], [-2.08, 5.46, 7.45], [0.0, 0.02, 7.3], [2.08, 7.92, 8.78], [2.09, 10.5, 9.18], [-0.0, 12.6, 9.79], [-0.0, 9.03, 10.81], [-2.09, 7.0, 11.32], [-2.09, 4.38, 11.79], [0.0, 13.4, 13.32], [2.09, 8.75, 13.32], [0.0, 10.51, 13.32], [-2.09, 4.38, 14.84], [2.09, 7.0, 15.34], [0.0, 9.06, 15.82], [0.0, 12.56, 16.88], [2.09, 10.51, 17.36], [2.09, 7.88, 17.86], [0.0, 9.89, 19.38], [-2.09, 5.25, 19.38], [0.0, 14.01, 19.38], [2.09, 7.88, 20.9], [-2.09, 3.5, 21.4], [0.0, 12.56, 21.88], [0.0, 9.06, 22.94], [-2.09, 7.0, 23.42], [-2.09, 4.38, 23.92], [-0.0, 13.38, 25.44], [2.06, 8.73, 25.44], [0.0, 10.49, 25.45], [-2.1, 4.39, 26.96], [2.08, 6.98, 27.4], [-0.03, 9.04, 28.01], [0.03, 12.5, 29.06], [2.08, 10.49, 29.5], [2.02, 7.81, 29.79], [1.81, 7.32, 43.15], [-0.96, 7.32, 42.37], [0.43, 9.66, 41.5], [1.83, 7.32, 40.42], [-0.92, 7.32, 39.6], [0.5, 9.65, 38.67], [1.91, 7.32, 37.72], [-0.87, 7.32, 36.79], [0.58, 9.69, 35.94], [2.05, 7.31, 35.03], [-0.84, 7.28, 34.08], [0.68, 9.57, 33.3], [2.37, 7.52, 32.4], [-0.18, 7.27, 31.49], [-2.37, 9.66, 43.15], [-0.96, 2.65, 42.37], [0.43, 4.99, 41.5], [-2.34, 9.65, 40.42], [-0.92, 2.65, 39.6], [0.5, 4.98, 38.67], [-2.26, 9.66, 37.72], [-0.87, 2.65, 36.79], [0.56, 4.97, 35.9], [-2.06, 9.71, 34.93], [-0.59, 2.58, 34.02], [0.44, 4.9, 33.22], [-1.81, 9.6, 32.05], [-0.33, 2.52, 31.22], [-2.37, 4.99, 43.15], [-0.96, 11.99, 42.37], [-3.74, 7.32, 41.5], [-2.34, 4.98, 40.42], [-0.92, 11.99, 39.6], [-3.68, 7.32, 38.67], [-2.26, 4.99, 37.72], [-0.87, 11.99, 36.79], [-3.55, 7.28, 35.75], [-2.16, 4.9, 34.79], [-0.7, 12.04, 33.84], [-3.23, 7.17, 32.54], [-2.09, 4.7, 31.91], [2.21, 5.19, 31.19]], "largest_force_eV_per_A": 0.033}, "notes_on_the_results": {"warnings": ["The Fermi level has reached r²SCAN's own valence band, whose carriers hold it back, so the barriers are less sure. The edges are read just behind the relaxed atoms.", "A negative barrier's size isn't reliable, since the edges were corrected after the charge had settled, and the k-mesh misses the band's extremum. It means that there is little or no barrier, and that the other is about the gap."]}, "run_times": ["structure search with the learned potential PET-MAD and D3 (114 atoms): 228 s on 16 vCPUs (AMD EPYC).", "r²SCAN+rVV10 potentials and edges of a bulk crystal in our DFT code (9 atoms): 7 s on 16 vCPUs (AMD EPYC).", "HSE06 band edges of a bulk crystal in our DFT code (9 atoms): 9 s on 16 vCPUs (AMD EPYC).", "r²SCAN+rVV10 relaxation of a slab in our DFT code, 7 runs (42 to 114 atoms): 47 to 664 s each on 16 vCPUs (Intel Xeon).", "r²SCAN+rVV10 single point of a slab in our DFT code, 3 runs (114 atoms): 159 to 278 s each on 60 vCPUs (AMD EPYC, Intel Xeon).", "r²SCAN+rVV10 single point of a slab in our DFT code, 4 runs (42 to 72 atoms): 99 to 399 s each on 16 vCPUs (Intel Xeon)."]}